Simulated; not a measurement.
{"material": "Pnma LaRhO₃(001) on F-43m GaAs(110)", "family": "junctions of semiconductors and insulators", "design": {"substrate": "GaAs", "film": "LaRhO3", "fit": 1}, "method": "One abrupt interface between two stoichiometric slabs in vacuum, at 0 K, with the film strained to the substrate. Indices are on the axes of each space group's standard setting. Each crystal was relaxed beforehand in r²SCAN+rVV10 in VASP. The learned potential PET-MAD ranked its faces and endings, and with D3 chose the arrangement, and but for magnetic metals and some other magnets set the film's thinning and inner displacements and each slab's far face, which DFT holds as they are. r²SCAN+rVV10 in our DFT code (PAW, 480 eV, dipole correction) relaxed up to 6 Å on each side of the interface, and the same atoms of each slab alone, for up to three pairs of endings. The values are those of the pair with the highest work of separation less the cost of its two cuts, which is the potential's less what the bare slabs gain in DFT. Band edges are those of the unstrained bulk crystals in HSE06, plus any spin–orbit shift from r²SCAN in VASP, lined up by the atoms' potentials in each slab's middle, and followed to the interface along any field there.", "check_against_measurements": {"summary": "The valence offsets were compared with published measurements on 103 pairs, whatever face was measured, and the conduction offsets on 40, many of them derived from measured gaps. They were 0.91 and 0.93 eV off (root mean square). Half of the valence offsets were within 0.38 eV, but 19 missed by over 1 eV, and the worst by 3.9 eV. Sorted afterwards, those with a face that is said to be made neutral by a partly filled plane, or with a warning of a field, did no better than predicting no change, and those with a gap of over 6 eV were about 1.2 eV off. The work and the dipole are unchecked. About a fifth of the library was added after this comparison: most of its magnets, ordered alloys and semimetals, every crystal of over 24 atoms, and those with Pr, Nd or a noble gas.", "properties": {"valence offset": {"bar": "missed, with a mean error in a change of 0.92 eV, against a bar of 0.35 and 1.76 for predicting no change", "least_change_taken_as_resolved": "0.95 eV"}, "conduction offset": {"bar": "missed, with a mean error in a change of 0.70 eV, against a bar of 0.35 and 1.42 for predicting no change", "least_change_taken_as_resolved": "0.95 eV"}}}, "known_limit": "Our DFT code often warns that a k-mesh, which is shifted off Γ, lacks the crystal's symmetry. For 107 bulk crystals with that warning, the HSE06 gaps were within 0.1 eV of VASP's. Its effect on the slabs is untested.", "warnings": ["Nothing tests how far the two crystals would react in time, or whether this interface could be grown. Other faces, endings or oxygen contents can give very different values."], "substrate": {"formula": "GaAs", "space_group": "F-43m", "lattice_lengths_A": [5.65, 5.65, 5.65], "face": "(110)", "cells_in_the_ending": 1, "outer_planes_before_relaxing": "GaAs, GaAs at 2.0 Å", "on_the_relaxed_bare_face": "each element's outermost atom lies at a depth of 0.0 Å for As and 0.7 Å for Ga", "hse06_gap_eV": 1.31, "r2scan_rvv10_gap_without_spin_orbit_coupling_eV": 1.02, "spin_orbit_coupling_included": true, "bare_ionisation_energy_eV": 5.17, "bare_electron_affinity_eV": 3.86}, "film": {"formula": "LaRhO3", "space_group": "Pnma", "lattice_lengths_A": [5.721, 7.881, 5.514], "face": "(001)", "cells_in_the_ending": 1, "outer_planes_before_relaxing": "O₂, O at 0.5 Å, La₂Rh₂ at 1.1 Å, O at 1.6 Å", "on_the_relaxed_bare_face": "each element's outermost atom lies at a depth of 0.0 Å for O, 0.8 Å for La and 1.0 Å for Rh", "note": "The lattice lengths are the unstrained crystal's, and the bare levels the strained film's.", "hse06_gap_eV": 2.15, "r2scan_rvv10_gap_without_spin_orbit_coupling_eV": 0.87, "spin_orbit_coupling_included": true, "bare_ionisation_energy_eV": 5.53, "bare_electron_affinity_eV": 3.39}, "fit": "1 cell of LaRhO₃(001) on 2 of GaAs(110), with [100] along [001], in 45.1 Å² and 128 atoms; the film is strained by +1.4% and −1.2% in the plane and +0.1% along its normal", "values": {"valence_offset_eV": -0.89, "conduction_offset_eV": -0.05, "work_of_separation_J_per_m2": 1.81, "shortest_distance_across_A": 1.89, "interface_dipole_eV": -0.53, "alignment": "between types I and II, as the two conduction edges are nearly level"}, "standard_errors": {}, "definitions": {"valence_offset_eV": "The film's valence edge less the substrate's.", "conduction_offset_eV": "The film's conduction edge less the substrate's.", "work_of_separation_J_per_m2": "The energy to part the interface into two relaxed slabs, with the film still strained.", "shortest_distance_across_A": "The shortest distance between an atom of the substrate and one of the film.", "interface_dipole_eV": "How far joining raises the film's levels against the substrate's, from where a common vacuum level puts them."}, "search": ["the learned potential PET-MAD, with D3's dispersion, relaxed 32 placings, and has a work of separation of 1.66 J/m² for this one", "GaAs ends, before relaxing and in one cell of its face, in GaAs, GaAs at 2.0 Å", "LaRhO₃ ends, before relaxing and in one cell of its face, in O₂, O at 0.5 Å, La₂Rh₂ at 1.1 Å, O at 1.6 Å"], "other_endings": [], "bonding": "shortest distance across 1.89 Å (O–Ga, the film's atom first); contacts within 1.17 times their covalent radii and 0.7 Å of both atoms' shortest: O–Ga 4.4 per nm² at 1.89–1.94 Å, Rh–As 4.4 per nm² at 2.50–2.57 Å", "structure": {"cell_A": [[0.0, 5.65, 0.0], [-7.99, 0.0, 0.0], [0.0, 0.0, 60.48]], "symbols": "Ga As Ga As Ga As Ga As Ga As Ga As Ga As Ga As Ga As Ga As Ga As Ga As Ga As Ga As Ga As Ga As Ga As Ga As Ga As Ga As Ga As Ga As Ga As Ga As O O O La Rh Rh La O O O O O O La Rh Rh La O O O O O O La Rh Rh La O O O O O O La Rh Rh La O O O O O O La Rh Rh La O O O O O O La Rh Rh La O O O O O O La Rh Rh La O O O O O O La Rh Rh La O O O", "substrate_atoms": 48, "positions_from_the_learned_potential_A": [[-2.0, 2.42, 8.51], [-4.0, 1.23, 7.84], [-4.0, 0.01, 10.0], [-2.0, 4.25, 10.1], [-2.0, 2.81, 12.1], [-4.0, 1.39, 12.06], [-3.99, 0.0, 14.08], [-2.0, 4.24, 14.08], [-2.0, 2.82, 16.07], [-3.99, 1.41, 16.07], [-3.99, 0.0, 18.07], [-2.0, 4.24, 18.07], [-2.0, 2.82, 20.07], [-3.99, 1.41, 20.07], [-3.99, 0.0, 22.07], [-2.0, 4.24, 22.07], [-2.0, 2.82, 24.06], [-3.99, 1.41, 24.06], [-3.95, 0.03, 26.09], [-2.02, 4.19, 26.12], [-2.01, 2.79, 28.19], [-4.02, 1.42, 28.13], [-4.0, 5.36, 29.9], [-1.77, 4.39, 30.03], [-6.0, 2.42, 8.51], [-0.01, 1.23, 7.84], [-0.0, 0.01, 10.0], [-6.0, 4.25, 10.1], [-5.99, 2.81, 12.1], [-0.0, 1.39, 12.06], [-7.99, 0.0, 14.08], [-5.99, 4.24, 14.08], [-5.99, 2.82, 16.07], [0.0, 1.41, 16.07], [0.0, 0.0, 18.07], [-5.99, 4.24, 18.07], [-5.99, 2.82, 20.07], [-7.99, 1.41, 20.07], [-7.99, 0.0, 22.07], [-5.99, 4.24, 22.07], [-5.99, 2.82, 24.06], [0.0, 1.41, 24.06], [-0.04, 5.59, 26.0], [-5.96, 4.28, 26.04], [-6.04, 2.76, 27.93], [-0.02, 1.44, 27.89], [-7.68, 0.08, 29.8], [-5.99, 3.98, 30.01], [-2.1, 4.22, 52.63], [-6.4, 4.22, 52.64], [-4.26, 2.5, 52.1], [-0.25, 5.35, 51.8], [-6.22, 2.53, 51.61], [-2.29, 2.54, 51.61], [-4.25, 4.94, 51.88], [-0.27, 2.17, 51.39], [-2.66, 0.68, 50.65], [-5.87, 0.66, 50.65], [-2.63, 3.43, 49.89], [-5.99, 3.39, 49.86], [-0.28, 5.05, 49.5], [-4.28, 1.95, 49.05], [-6.27, 5.17, 48.97], [-2.28, 5.17, 48.97], [-0.3, 2.62, 48.91], [-4.28, 5.24, 48.43], [-1.88, 1.2, 47.86], [-6.69, 1.2, 47.87], [-1.88, 4.03, 47.28], [-6.67, 4.05, 47.27], [-4.29, 2.43, 46.71], [-0.29, 5.5, 46.27], [-6.29, 2.33, 46.19], [-2.3, 2.33, 46.19], [-4.3, 4.83, 46.12], [-0.3, 2.25, 45.67], [-2.7, 0.63, 45.12], [-5.91, 0.62, 45.12], [-2.71, 3.46, 44.52], [-5.92, 3.44, 44.5], [-0.3, 5.07, 43.96], [-4.3, 2.0, 43.51], [-6.29, 5.16, 43.44], [-2.29, 5.16, 43.43], [-0.29, 2.67, 43.35], [-4.29, 5.26, 42.92], [-1.88, 1.21, 42.35], [-6.67, 1.22, 42.36], [-1.88, 4.03, 41.76], [-6.67, 4.05, 41.74], [-4.29, 2.43, 41.19], [-0.29, 5.5, 40.75], [-6.29, 2.33, 40.67], [-2.3, 2.33, 40.67], [-4.3, 4.83, 40.6], [-0.3, 2.25, 40.15], [-2.7, 0.63, 39.59], [-5.91, 0.62, 39.6], [-2.71, 3.46, 39.0], [-5.92, 3.44, 38.98], [-0.3, 5.07, 38.43], [-4.3, 2.0, 37.99], [-6.29, 5.16, 37.91], [-2.29, 5.16, 37.91], [-0.29, 2.67, 37.83], [-4.29, 5.26, 37.39], [-1.88, 1.21, 36.83], [-6.67, 1.22, 36.84], [-1.89, 4.04, 36.24], [-6.68, 4.04, 36.23], [-4.28, 2.44, 35.68], [-0.29, 5.46, 35.25], [-6.27, 2.32, 35.14], [-2.3, 2.33, 35.16], [-4.3, 4.85, 35.06], [-0.29, 2.19, 34.63], [-2.71, 0.65, 34.09], [-5.86, 0.68, 34.0], [-2.68, 3.45, 33.46], [-5.79, 3.47, 33.49], [-0.27, 4.92, 32.93], [-4.25, 2.07, 32.42], [-6.32, 5.09, 32.31], [-2.23, 5.19, 32.35], [-0.4, 2.51, 32.35], [-4.26, 5.41, 31.8], [-2.13, 1.32, 31.41], [-6.86, 1.05, 31.19]], "relaxed_positions_A": [[-2.0, 2.42, 8.51], [-4.0, 1.23, 7.84], [-4.0, 0.01, 10.0], [-2.0, 4.25, 10.1], [-2.0, 2.81, 12.1], [-4.0, 1.39, 12.06], [-3.99, 0.0, 14.08], [-2.0, 4.24, 14.08], [-2.0, 2.82, 16.07], [-3.99, 1.41, 16.07], [-3.99, 0.0, 18.07], [-2.0, 4.24, 18.07], [-2.0, 2.82, 20.07], [-3.99, 1.41, 20.07], [-3.99, 0.0, 22.07], [-2.0, 4.24, 22.07], [-2.0, 2.82, 24.06], [-3.99, 1.41, 24.06], [-3.95, 0.04, 26.09], [-2.03, 4.18, 26.12], [-2.0, 2.79, 28.21], [-4.02, 1.41, 28.15], [-4.03, 5.32, 29.9], [-1.78, 4.42, 30.03], [-6.0, 2.42, 8.51], [-0.01, 1.23, 7.84], [-0.0, 0.01, 10.0], [-6.0, 4.25, 10.1], [-5.99, 2.81, 12.1], [-0.0, 1.39, 12.06], [-7.99, 0.0, 14.08], [-5.99, 4.24, 14.08], [-5.99, 2.82, 16.07], [0.0, 1.41, 16.07], [0.0, 0.0, 18.07], [-5.99, 4.24, 18.07], [-5.99, 2.82, 20.07], [-7.99, 1.41, 20.07], [-7.99, 0.0, 22.07], [-5.99, 4.24, 22.07], [-5.99, 2.82, 24.06], [0.0, 1.41, 24.06], [-0.04, 5.57, 25.99], [-5.96, 4.28, 26.04], [-6.03, 2.75, 27.93], [-0.02, 1.44, 27.86], [-7.68, 0.12, 29.81], [-6.06, 3.99, 30.03], [-2.09, 4.21, 52.63], [-6.4, 4.21, 52.63], [-4.26, 2.49, 52.1], [-0.25, 5.33, 51.79], [-6.22, 2.52, 51.61], [-2.28, 2.52, 51.61], [-4.24, 4.93, 51.88], [-0.26, 2.16, 51.39], [-2.66, 0.66, 50.64], [-5.86, 0.65, 50.65], [-2.63, 3.41, 49.89], [-5.98, 3.38, 49.86], [-0.28, 5.03, 49.5], [-4.28, 1.93, 49.04], [-6.26, 5.15, 48.97], [-2.28, 5.16, 48.97], [-0.29, 2.61, 48.91], [-4.27, 5.23, 48.42], [-1.88, 1.19, 47.86], [-6.69, 1.19, 47.86], [-1.87, 4.02, 47.28], [-6.66, 4.04, 47.26], [-4.28, 2.42, 46.71], [-0.28, 5.48, 46.27], [-6.28, 2.32, 46.19], [-2.29, 2.32, 46.19], [-4.29, 4.81, 46.12], [-0.29, 2.24, 45.67], [-2.7, 0.62, 45.11], [-5.9, 0.61, 45.12], [-2.7, 3.44, 44.52], [-5.91, 3.43, 44.5], [-0.29, 5.06, 43.95], [-4.29, 1.99, 43.51], [-6.28, 5.14, 43.43], [-2.29, 5.15, 43.43], [-0.29, 2.66, 43.35], [-4.28, 5.24, 42.91], [-1.88, 1.19, 42.35], [-6.67, 1.21, 42.36], [-1.87, 4.02, 41.76], [-6.66, 4.04, 41.74], [-4.28, 2.42, 41.19], [-0.28, 5.48, 40.75], [-6.28, 2.32, 40.67], [-2.29, 2.32, 40.67], [-4.29, 4.81, 40.59], [-0.29, 2.24, 40.15], [-2.7, 0.62, 39.59], [-5.9, 0.61, 39.6], [-2.7, 3.44, 38.99], [-5.91, 3.43, 38.98], [-0.29, 5.06, 38.43], [-4.29, 1.99, 37.99], [-6.28, 5.14, 37.91], [-2.29, 5.15, 37.91], [-0.29, 2.66, 37.83], [-4.28, 5.24, 37.39], [-1.88, 1.19, 36.83], [-6.67, 1.21, 36.84], [-1.89, 4.02, 36.24], [-6.66, 4.02, 36.23], [-4.28, 2.43, 35.67], [-0.29, 5.46, 35.25], [-6.26, 2.32, 35.14], [-2.29, 2.32, 35.16], [-4.28, 4.85, 35.06], [-0.28, 2.19, 34.67], [-2.68, 0.64, 34.09], [-5.88, 0.66, 34.01], [-2.68, 3.47, 33.48], [-5.81, 3.46, 33.49], [-0.26, 4.94, 32.94], [-4.23, 2.12, 32.37], [-6.31, 5.11, 32.33], [-2.21, 5.21, 32.36], [-0.38, 2.51, 32.37], [-4.25, 5.44, 31.83], [-2.1, 1.34, 31.42], [-6.82, 1.07, 31.2]], "largest_force_eV_per_A": 0.019}, "run_times": ["structure search with the learned potential PET-MAD and D3 (128 atoms): 225 s on 16 vCPUs (AMD EPYC).", "r²SCAN+rVV10 potentials and edges of a bulk crystal in our DFT code, 2 runs (2 to 20 atoms): 6 to 9 s each on 16 vCPUs (AMD EPYC, Intel Xeon).", "HSE06 band edges of a bulk crystal in our DFT code (2 atoms): 11 s on 16 vCPUs (Intel Xeon).", "HSE06 band edges of a bulk crystal in our DFT code (20 atoms): 7 s on 60 vCPUs (AMD EPYC).", "r²SCAN+rVV10 relaxation of a slab in our DFT code, 3 runs (48 to 128 atoms): 24 to 357 s each on 16 vCPUs (AMD EPYC).", "r²SCAN+rVV10 single point of a slab in our DFT code, 3 runs (48 to 128 atoms): 33 to 347 s each on 16 vCPUs (AMD EPYC)."]}